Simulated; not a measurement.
{"formula": "Nb3Te5", "space_group": "P1", "property": "Bader charges", "method": {"name": "r²SCAN+rVV10, with Bader's analysis of the density", "program": "our DFT code", "known_error": "In our tests on over 100 crystals, our DFT code's and VASP's mean charges of an element differed by 0.01 e in the median, and by about 0.3 e at most, in perchlorates, where our DFT code's match a calculation with all the electrons."}, "notes": ["Sites are numbered by element in the order of the structure's list, and are given only where an element's atoms differ by 0.05 e or more.", "A Bader charge is not an oxidation state: in a salt it's usually smaller, and in an alloy it also counts how the atoms share the space.", "Our own script averages the atoms' charges, and gives any maximum of the density on a bond between two like atoms of a non-metal or metalloid to those atoms.", "Electrons between the atoms, as in an electride, count as an atom's unless the density has a maximum there.", "The values leave out spin–orbit coupling.", "The remaining notes are on the crystal's structure and ground state.", "r²SCAN+rVV10 can give a metal moments that are too large, or that the real one lacks, and can choose the wrong order."], "caution": "The crystal's structure or ground state is in some doubt; see the notes after the results.", "structure": {"cell": {"a": 8.837, "b": 9.911, "c": 10.347, "alpha": 94.05, "beta": 95.38, "gamma": 113.28}, "sites": [["Nb", "1a", 0, 0, 0], ["Nb", "1a", 0.035, 0.9002, 0.5055], ["Nb", "1a", 0.147, 0.3136, 0.6081], ["Nb", "1a", 0.2315, 0.7083, 0.7033], ["Nb", "1a", 0.329, 0.1031, 0.8097], ["Nb", "1a", 0.4297, 0.5056, 0.8957], ["Nb", "1a", 0.5537, 0.9185, 0.0061], ["Nb", "1a", 0.6118, 0.4056, 0.5789], ["Nb", "1a", 0.638, 0.3048, 0.1037], ["Nb", "1a", 0.7486, 0.7191, 0.1976], ["Nb", "1a", 0.8411, 0.1046, 0.2913], ["Nb", "1a", 0.9361, 0.5126, 0.4073], ["Te", "1a", 0.0578, 0.9624, 0.2523], ["Te", "1a", 0.0978, 0.4553, 0.8339], ["Te", "1a", 0.1383, 0.3631, 0.3416], ["Te", "1a", 0.2096, 0.8524, 0.9397], ["Te", "1a", 0.2391, 0.7576, 0.4412], ["Te", "1a", 0.3031, 0.2604, 0.0378], ["Te", "1a", 0.3312, 0.1467, 0.5448], ["Te", "1a", 0.4119, 0.6625, 0.1298], ["Te", "1a", 0.4345, 0.5722, 0.6361], ["Te", "1a", 0.5063, 0.055, 0.2351], ["Te", "1a", 0.5343, 0.962, 0.7411], ["Te", "1a", 0.6047, 0.4632, 0.3227], ["Te", "1a", 0.6313, 0.3539, 0.842], ["Te", "1a", 0.7035, 0.8567, 0.4269], ["Te", "1a", 0.7294, 0.7465, 0.9276], ["Te", "1a", 0.8116, 0.2525, 0.526], ["Te", "1a", 0.8453, 0.1813, 0.0341], ["Te", "1a", 0.9021, 0.6595, 0.6406], ["Te", "1a", 0.9412, 0.5622, 0.1429], ["Te", "1a", 0.9969, 0.0554, 0.7318]], "relaxed_in": "r²SCAN+rVV10", "starting_structure": "a guess, made by putting other elements into another crystal's structure, and relaxing or resizing it with learned potentials"}, "values": {"mean_charges_e": {"Nb": 1.14, "Te": -0.68}, "charges_of_unlike_sites_e": {"Nb1": 1.24, "Nb2": 1.11, "Nb3": 1.12, "Nb4": 1.13, "Nb5": 1.12, "Nb6": 1.12, "Nb7": 1.11, "Nb8": 1.17, "Nb9": 1.12, "Nb10": 1.13, "Nb11": 1.12, "Nb12": 1.15, "Te1": -0.73, "Te2": -0.63, "Te3": -0.64, "Te4": -0.71, "Te5": -0.59, "Te6": -0.71, "Te7": -0.74, "Te8": -0.59, "Te9": -0.73, "Te10": -0.61, "Te11": -0.64, "Te12": -0.71, "Te13": -0.73, "Te14": -0.61, "Te15": -0.75, "Te16": -0.71, "Te17": -0.73, "Te18": -0.73, "Te19": -0.63, "Te20": -0.71}, "mean_basin_volumes_Å3": {"Nb": 16.2, "Te": 31.4}}, "ground_state": {"method": "r²SCAN+rVV10", "program": "our DFT code", "energy_above_hull_meV_per_atom": 45, "magnetic_order": "ferromagnetic", "kind_of_order_is_decided_in_this_method": false}, "notes_on_the_results": {"notes": ["The remaining notes are on the crystal's structure and ground state.", "The magnetic order is undecided, since the lowest states are too close to rank with confidence."]}, "run_times": {"this_property": ["Our DFT code, r²SCAN+rVV10 single point with Bader charges (32 atoms, 144 k-points, spin-polarised): 57 min on 16 vCPUs (Intel Xeon)."]}}